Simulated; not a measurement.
{"series": "The (110) films of ZrSi2 (C49) with both faces ending in Si that, as cut, lies 0.37 Å above the next layer, of Si", "what_changes": "the thickness", "about": "These values are gathered from the members' own records, and the series may have further members that aren't given here. A pair of members is compared in the methods that have both. The methods disagree on it if two put it in opposite orders, each by more than any stated margin, and it's otherwise too close to tell if one is within that margin. Signs are counted likewise. A percentage is null where the mean size is within the margin. Agreement between methods doesn't show that they're right.", "quantities": [{"quantity": "the ballistic conductance per area along [001], in 1/(fΩ m²)", "methods_and_checks": ["Plane-wave DFT in VASP, for perfect, free-standing cuts through the crystal, relaxed in r²SCAN in their shortest repeat, and scaled to each other method's lattice. PBEsol+SOC has spin–orbit coupling. Sizes are nominal. The ballistic conductance counts the open channels at 300 K, and isn't a resistivity. It hasn't been checked against measurements."], "members": [{"member": "0.48 nm, of Zr2Si6", "note": "An atom moved by 1.2 Å from the ideal cut, so this has partly rebuilt itself, and may no longer have the named faces or the crystal's packing.", "r²SCAN": 0.49, "PBEsol": 0.501, "RPBE": 0.489, "PBEsol+SOC": 0.501}, {"member": "0.84 nm, of Zr4Si10", "r²SCAN": 0.384, "PBEsol": 0.387, "RPBE": 0.383, "PBEsol+SOC": 0.384}, {"member": "1.19 nm, of Zr6Si14", "r²SCAN": 0.256, "PBEsol": 0.25, "RPBE": 0.25, "PBEsol+SOC": 0.249}, {"member": "1.91 nm, of Zr10Si22", "r²SCAN": 0.229, "PBEsol": 0.23, "RPBE": 0.226, "PBEsol+SOC": 0.229}], "agreement": {"margin": 0.01, "all methods": {"on_each_member's_sign": {"agree": 4, "disagree": 0}, "on_each_pair's_order": {"agree": 6, "disagree": 0}}, "PBEsol against r²SCAN": {"on_each_member's_sign": {"agree": 4, "disagree": 0}, "on_each_pair's_order": {"agree": 6, "disagree": 0}, "mean_difference": 0.00225, "mean_absolute_difference_as_percent_of_the_mean_size": 1.5, "mean_absolute_difference_in_changes_between_members_as_percent_of_their_mean_size": 5.8}, "RPBE against r²SCAN": {"on_each_member's_sign": {"agree": 4, "disagree": 0}, "on_each_pair's_order": {"agree": 6, "disagree": 0}, "mean_difference": -0.00275, "mean_absolute_difference_as_percent_of_the_mean_size": 0.8, "mean_absolute_difference_in_changes_between_members_as_percent_of_their_mean_size": 1.9}, "PBEsol+SOC against r²SCAN": {"on_each_member's_sign": {"agree": 4, "disagree": 0}, "on_each_pair's_order": {"agree": 6, "disagree": 0}, "mean_difference": 0.001, "mean_absolute_difference_as_percent_of_the_mean_size": 1.3, "mean_absolute_difference_in_changes_between_members_as_percent_of_their_mean_size": 5.9}}}, {"quantity": "the ballistic conductance per area along [1-10], in 1/(fΩ m²)", "methods_and_checks": ["Plane-wave DFT in VASP, for perfect, free-standing cuts through the crystal, relaxed in r²SCAN in their shortest repeat, and scaled to each other method's lattice. PBEsol+SOC has spin–orbit coupling. Sizes are nominal. The ballistic conductance counts the open channels at 300 K, and isn't a resistivity. It hasn't been checked against measurements."], "members": [{"member": "0.48 nm, of Zr2Si6", "note": "An atom moved by 1.2 Å from the ideal cut, so this has partly rebuilt itself, and may no longer have the named faces or the crystal's packing.", "r²SCAN": 0.286, "PBEsol": 0.288, "RPBE": 0.278, "PBEsol+SOC": 0.288}, {"member": "0.84 nm, of Zr4Si10", "r²SCAN": 0.245, "PBEsol": 0.274, "RPBE": 0.245, "PBEsol+SOC": 0.263}, {"member": "1.19 nm, of Zr6Si14", "r²SCAN": 0.225, "PBEsol": 0.238, "RPBE": 0.225, "PBEsol+SOC": 0.234}, {"member": "1.91 nm, of Zr10Si22", "r²SCAN": 0.151, "PBEsol": 0.17, "RPBE": 0.156, "PBEsol+SOC": 0.166}], "agreement": {"margin": 0.007, "all methods": {"on_each_member's_sign": {"agree": 4, "disagree": 0}, "on_each_pair's_order": {"agree": 6, "disagree": 0}}, "PBEsol against r²SCAN": {"on_each_member's_sign": {"agree": 4, "disagree": 0}, "on_each_pair's_order": {"agree": 6, "disagree": 0}, "mean_difference": 0.0158, "mean_absolute_difference_as_percent_of_the_mean_size": 6.9, "mean_absolute_difference_in_changes_between_members_as_percent_of_their_mean_size": 20.5}, "RPBE against r²SCAN": {"on_each_member's_sign": {"agree": 4, "disagree": 0}, "on_each_pair's_order": {"agree": 6, "disagree": 0}, "mean_difference": -0.00075, "mean_absolute_difference_as_percent_of_the_mean_size": 1.4, "mean_absolute_difference_in_changes_between_members_as_percent_of_their_mean_size": 9.2}, "PBEsol+SOC against r²SCAN": {"on_each_member's_sign": {"agree": 4, "disagree": 0}, "on_each_pair's_order": {"agree": 6, "disagree": 0}, "mean_difference": 0.011, "mean_absolute_difference_as_percent_of_the_mean_size": 4.9, "mean_absolute_difference_in_changes_between_members_as_percent_of_their_mean_size": 12.7}}}, {"quantity": "the excess energy over the bulk and any surplus element, for the nominal surface, as a mean of both faces, in J/m²", "methods_and_checks": ["Plane-wave DFT in VASP, for perfect, free-standing cuts through the crystal, relaxed in r²SCAN in their shortest repeat, and scaled to each other method's lattice. PBEsol+SOC has spin–orbit coupling. Sizes are nominal. The ballistic conductance counts the open channels at 300 K, and isn't a resistivity. It hasn't been checked against measurements."], "members": [{"member": "0.48 nm, of Zr2Si6", "note": "An atom moved by 1.2 Å from the ideal cut, so this has partly rebuilt itself, and may no longer have the named faces or the crystal's packing.", "r²SCAN": 1.49, "PBEsol": 1.64, "RPBE": 1.27}, {"member": "0.84 nm, of Zr4Si10", "r²SCAN": 1.75, "PBEsol": 1.82, "RPBE": 1.48}, {"member": "1.19 nm, of Zr6Si14", "r²SCAN": 1.71, "PBEsol": 1.78, "RPBE": 1.44}, {"member": "1.91 nm, of Zr10Si22", "r²SCAN": 1.7, "PBEsol": 1.77, "RPBE": 1.43}], "agreement": {"margin": 0.03, "all methods": {"on_each_member's_sign": {"agree": 4, "disagree": 0}, "on_each_pair's_order": {"agree": 5, "disagree": 0, "too_close_to_tell": 1}}, "PBEsol against r²SCAN": {"on_each_member's_sign": {"agree": 4, "disagree": 0}, "on_each_pair's_order": {"agree": 5, "disagree": 0, "too_close_to_tell": 1}, "mean_difference": 0.09, "mean_absolute_difference_as_percent_of_the_mean_size": 5.4, "mean_absolute_difference_in_changes_between_members_as_percent_of_their_mean_size": 30.4}, "RPBE against r²SCAN": {"on_each_member's_sign": {"agree": 4, "disagree": 0}, "on_each_pair's_order": {"agree": 5, "disagree": 0, "too_close_to_tell": 1}, "mean_difference": -0.258, "mean_absolute_difference_as_percent_of_the_mean_size": 15.5, "mean_absolute_difference_in_changes_between_members_as_percent_of_their_mean_size": 19.0}}}]}